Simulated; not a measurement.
{"formula": "Zr3Ir2Si3", "space_group": "Cmcm", "property": "Bader charges", "method": {"name": "r²SCAN, with Bader's analysis of the density", "program": "our DFT code", "known_error": "In our tests on over 100 crystals, our DFT code's and VASP's mean charges of an element differed by 0.01 e in the median, and by about 0.3 e at most, in perchlorates, where our DFT code's match a calculation with all the electrons."}, "notes": ["Sites are numbered by element in the order of the structure's list, and are given only where an element's atoms differ by 0.05 e or more.", "A Bader charge is not an oxidation state: in a salt it's usually smaller, and in an alloy it also counts how the atoms share the space.", "Our own script averages the atoms' charges, and gives any maximum of the density on a bond between two like atoms of a non-metal or metalloid to those atoms.", "Electrons between the atoms, as in an electride, count as an atom's unless the density has a maximum there.", "The values leave out spin–orbit coupling."], "values": {"mean_charges_e": {"Zr": 1.53, "Ir": -1.9, "Si": -0.26}, "charges_of_unlike_sites_e": {"Si1": -0.92, "Si2": 0.07}, "mean_basin_volumes_Å3": {"Zr": 14.4, "Ir": 22.1, "Si": 15.2}}, "structure": {"cell": {"a": 3.948, "b": 10.372, "c": 12.998}, "sites": [["Zr", "4c", 0, 0.1406, 0.25], ["Zr", "8f", 0, 0.4289, 0.1182], ["Ir", "8f", 0, 0.2784, 0.5827], ["Si", "4c", 0, 0.8404, 0.25], ["Si", "8f", 0, 0.1033, 0.042]], "relaxed_in": "r²SCAN", "starting_structure": "a guess, made by putting other elements into another crystal's structure, and relaxing or resizing it with learned potentials"}, "ground_state": {"method": "r²SCAN", "program": "our DFT code", "energy_above_hull_meV_per_atom": 41, "magnetic_order": "none"}, "run_times": {"this_property": ["Our DFT code, r²SCAN single point with Bader charges (16 atoms, 450 k-points): 18 s on 16 vCPUs (AMD EPYC)."]}}